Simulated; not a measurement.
{"material": "R-3c Al₂O₃(01-12) on P3₂21 SiO₂(01-11)", "family": "junctions of semiconductors and insulators", "design": {"substrate": "SiO2", "film": "Al2O3", "fit": 1}, "method": "One abrupt interface between two stoichiometric slabs in vacuum, at 0 K, with the film strained to the substrate. Indices are on the axes of each space group's standard setting. Each crystal was relaxed beforehand in r²SCAN+rVV10 in VASP. The learned potential PET-MAD ranked its faces and endings, and with D3 chose the arrangement, and but for magnetic metals and some other magnets set the film's thinning and inner displacements and each slab's far face, which DFT holds as they are. r²SCAN+rVV10 in our DFT code (PAW, 480 eV, dipole correction) relaxed up to 6 Å on each side of the interface, and the same atoms of each slab alone, for up to three pairs of endings. The values are those of the pair with the highest work of separation less the cost of its two cuts, which is the potential's less what the bare slabs gain in DFT. That pair's bare substrate is then looked up in a table, made once beforehand, of the slabs that this library's calculations relaxed for the same cut of that face. The lowest in the same cell and on the same k-mesh is taken, unless one on another mesh, or in a smaller cell that tiles this one, is clearly lower. Any with more paired anions is passed over. The table's slab is run as it stands, in this cell and on this k-mesh, and here it's 1.14 J/m² lower than the search's own. So the work of separation, the substrate's bare levels and the dipole are that slab's. The bare film is the search's own, and may not be its lowest. The field that carries the joined cell's band edges to the interface is still fitted with the search's own slab. Band edges are those of the unstrained bulk crystals in HSE06, plus any spin–orbit shift, lined up by the atoms' potentials in each slab's middle, and followed to the interface along any field there.", "check_against_measurements": {"summary": "The valence offsets were compared with published measurements on 103 pairs, whatever face was measured, and the conduction offsets on 40, many of them derived from measured gaps. They were 0.91 and 0.93 eV off (root mean square). Half of the valence offsets were within 0.38 eV, but 19 missed by over 1 eV, and the worst by 3.9 eV. Sorted afterwards, those with a face that is said to be made neutral by a partly filled plane, or with a warning of a field, did no better than predicting no change, and those with a gap of over 6 eV were about 1.2 eV off. The work and the dipole are unchecked. About a fifth of the library was added after this comparison: most of its magnets, ordered alloys and semimetals, every crystal of over 24 atoms, and those with Pr, Nd or a noble gas.", "properties": {"valence offset": {"bar": "missed, with a mean error in a change of 0.92 eV, against a bar of 0.35 and 1.76 for predicting no change", "least_change_taken_as_resolved": "0.95 eV"}, "conduction offset": {"bar": "missed, with a mean error in a change of 0.70 eV, against a bar of 0.35 and 1.42 for predicting no change", "least_change_taken_as_resolved": "0.95 eV"}}}, "known_limit": "Our DFT code often warns that a k-mesh, which is shifted off Γ, lacks the crystal's symmetry. For 107 bulk crystals with that warning, the HSE06 gaps were within 0.1 eV of VASP's. Its effect on the slabs is untested.", "warnings": ["Nothing tests how far the two crystals would react in time, or whether this interface could be grown. Other faces, endings or oxygen contents can give very different values."], "caution": "Some of these results are doubtful; see the notes after them.", "substrate": {"formula": "SiO2", "space_group": "P3_221", "lattice_lengths_A": [4.874, 4.874, 5.383], "face": "(01-11)", "cells_in_the_ending": 1, "outer_planes_before_relaxing": "O, SiO at 0.9 Å, SiO₂ at 1.3 Å, SiO at 1.7 Å", "on_the_relaxed_bare_face": "each element's outermost atom lies at a depth of 0.0 Å for O and 0.9 Å for Si", "hse06_gap_eV": 7.86, "r2scan_rvv10_gap_without_spin_orbit_coupling_eV": 6.59, "spin_orbit_coupling_included": false, "bare_ionisation_energy_eV": 9.23, "bare_electron_affinity_eV": 1.36}, "film": {"formula": "Al2O3", "space_group": "R-3c", "lattice_lengths_A": [4.749, 4.749, 12.952], "face": "(01-12)", "cells_in_the_ending": 1, "outer_planes_before_relaxing": "O₂, Al₂ at 0.4 Å, O₂ at 1.1 Å, Al₂ at 1.8 Å", "on_the_relaxed_bare_face": "each element's outermost atom lies at a depth of 0.0 Å for O and 0.4 Å for Al", "note": "The lattice lengths are the unstrained crystal's, and the bare levels the strained film's.", "hse06_gap_eV": 8.2, "r2scan_rvv10_gap_without_spin_orbit_coupling_eV": 7.18, "spin_orbit_coupling_included": false, "bare_ionisation_energy_eV": 8.11, "bare_electron_affinity_eV": -0.08}, "fit": "3 cells of Al₂O₃(01-12) on 2 of SiO₂(01-11), with [01-1-1] along [2-1-10], in 66.7 Å² and 258 atoms; the film is strained by −4.0% and −4.7% in the plane and +4.0% along its normal", "values": {"valence_offset_eV": 0.62, "conduction_offset_eV": 0.95, "work_of_separation_J_per_m2": 1.48, "shortest_distance_across_A": 1.65, "interface_dipole_eV": -0.49, "alignment": "staggered (type II), with the lower conduction edge in SiO₂ and the higher valence edge in Al₂O₃"}, "standard_errors": {}, "definitions": {"valence_offset_eV": "The film's valence edge less the substrate's.", "conduction_offset_eV": "The film's conduction edge less the substrate's.", "work_of_separation_J_per_m2": "The energy to part the interface into two relaxed slabs, with the film still strained.", "shortest_distance_across_A": "The shortest distance between an atom of the substrate and one of the film.", "interface_dipole_eV": "How far joining raises the film's levels against the substrate's, from where a common vacuum level puts them."}, "search": ["the learned potential PET-MAD, with D3's dispersion, relaxed 32 placings, and has a work of separation of 2.59 J/m² for this one, against its own bare slabs", "SiO₂ ends, before relaxing and in one cell of its face, in O, SiO at 0.9 Å, SiO₂ at 1.3 Å, SiO at 1.7 Å", "Al₂O₃ ends, before relaxing and in one cell of its face, in O₂, Al₂ at 0.4 Å, O₂ at 1.1 Å, Al₂ at 1.8 Å"], "other_endings": [], "bonding": "shortest distance across 1.65 Å (O–Si, the film's atom first); contacts within 1.17 times their covalent radii and 0.7 Å of both atoms' shortest: O–Si 3.0 per nm² at 1.65–1.66 Å, Al–O 4.5 per nm² at 1.74–2.08 Å", "structure": {"cell_A": [[4.874, 0.0, 0.0], [0.0, 13.681, 0.0], [0.0, 0.0, 50.4]], "symbols": "O Si O O Si O O Si O O Si O O Si O O Si O O Si O O Si O O Si O O Si O O Si O O Si O O Si O O Si O O Si O O Si O O Si O O Si O O Si O O Si O O Si O O Si O O Si O O Si O O Si O O Si O O Si O O Si O O Si O O Si O O Si O O Si O O Si O O Si O O Si O O Si O O O Al Al O O Al Al O O O O Al Al O O Al Al O O O O Al Al O O Al Al O O O O Al Al O O Al Al O O O O Al Al O O Al Al O O O O Al Al O O Al Al O O O O Al Al O O Al Al O O O O Al Al O O Al Al O O O O Al Al O O Al Al O O O O Al Al O O Al Al O O O O Al Al O O Al Al O O O O Al Al O O Al Al O O O O Al Al O O Al Al O O O O Al Al O O Al Al O O O O Al Al O O Al Al O O", "substrate_atoms": 108, "positions_from_the_learned_potential_A": [[3.54, 5.48, 6.71], [3.81, 0.56, 8.68], [1.81, 3.47, 7.51], [4.76, 1.62, 7.97], [2.73, 4.82, 7.82], [2.3, 0.99, 8.52], [1.65, 5.86, 8.61], [1.31, 2.27, 8.39], [3.58, 4.31, 9.18], [1.1, 2.71, 9.95], [3.59, 4.7, 10.71], [4.15, 0.84, 10.62], [4.59, 5.97, 10.99], [0.17, 2.24, 11.14], [2.18, 5.14, 11.35], [4.02, 3.39, 11.57], [1.16, 6.33, 11.56], [1.11, 1.92, 12.4], [1.11, 6.65, 13.14], [1.13, 2.18, 14.0], [4.11, 5.11, 14.14], [2.09, 3.44, 14.32], [0.17, 6.4, 14.43], [4.53, 2.52, 14.55], [1.67, 0.85, 14.72], [3.57, 3.78, 14.87], [1.11, 6.16, 15.72], [3.54, 4.04, 16.46], [1.13, 6.42, 17.32], [1.67, 2.51, 17.47], [4.53, 0.84, 17.64], [2.61, 3.8, 17.75], [4.53, 6.76, 17.87], [1.67, 5.08, 18.04], [1.13, 1.18, 18.19], [3.54, 3.55, 19.04], [1.11, 1.44, 19.78], [3.56, 3.87, 20.62], [1.65, 6.84, 20.56], [4.52, 5.15, 20.85], [0.21, 1.26, 21.14], [2.1, 4.26, 21.19], [4.16, 2.58, 21.38], [1.11, 5.55, 21.34], [1.05, 1.07, 22.51], [1.04, 6.1, 22.86], [1.42, 1.41, 24.05], [4.45, 4.49, 24.19], [2.54, 2.6, 24.01], [0.56, 5.77, 24.33], [0.12, 2.03, 24.89], [4.43, 7.06, 24.89], [3.8, 3.17, 24.83], [1.84, 5.78, 25.25], [1.11, 12.32, 6.71], [1.37, 7.4, 8.68], [4.25, 10.31, 7.51], [2.32, 8.46, 7.97], [0.29, 11.66, 7.82], [4.74, 7.83, 8.52], [4.08, 12.7, 8.61], [3.75, 9.11, 8.39], [1.14, 11.15, 9.18], [3.54, 9.55, 9.95], [1.16, 11.54, 10.71], [1.71, 7.68, 10.62], [2.15, 12.81, 10.99], [2.61, 9.08, 11.14], [4.62, 11.98, 11.35], [1.58, 10.23, 11.57], [3.6, 13.17, 11.56], [3.54, 8.76, 12.4], [3.54, 13.49, 13.14], [3.57, 9.02, 14.0], [1.67, 11.96, 14.14], [4.53, 10.28, 14.32], [2.61, 13.24, 14.43], [2.09, 9.36, 14.55], [4.11, 7.69, 14.72], [1.13, 10.62, 14.87], [3.54, 13.0, 15.72], [1.11, 10.88, 16.46], [3.57, 13.26, 17.32], [4.11, 9.35, 17.47], [2.09, 7.68, 17.64], [0.17, 10.64, 17.75], [2.09, 13.6, 17.87], [4.11, 11.92, 18.04], [3.57, 8.02, 18.19], [1.11, 10.39, 19.04], [3.54, 8.28, 19.78], [1.18, 10.7, 20.62], [4.14, 13.65, 20.95], [2.18, 11.95, 20.75], [2.6, 8.05, 21.05], [4.62, 11.07, 21.24], [1.76, 9.39, 21.39], [3.56, 12.26, 21.52], [3.53, 7.65, 22.33], [3.19, 12.34, 23.07], [3.67, 8.2, 23.84], [1.8, 11.07, 24.97], [4.66, 9.46, 23.92], [2.85, 12.32, 24.65], [2.2, 8.57, 24.33], [2.08, 0.13, 24.83], [1.1, 9.64, 24.85], [4.21, 11.93, 25.37], [2.68, 8.24, 43.69], [0.24, 9.14, 43.69], [3.51, 9.71, 43.27], [1.07, 7.66, 43.27], [4.54, 6.67, 42.67], [2.1, 6.14, 42.67], [3.15, 7.52, 41.87], [0.72, 5.3, 41.87], [3.88, 9.13, 41.46], [1.44, 8.25, 41.46], [0.65, 5.97, 40.13], [3.09, 6.85, 40.13], [1.4, 7.56, 39.77], [3.83, 9.82, 39.77], [2.45, 8.95, 38.99], [0.01, 8.43, 38.99], [1.06, 5.26, 38.22], [3.5, 7.56, 38.22], [1.8, 6.85, 37.87], [4.24, 5.97, 37.87], [3.43, 8.25, 36.5], [0.99, 9.13, 36.5], [4.17, 9.84, 36.16], [1.73, 7.54, 36.16], [0.35, 6.67, 35.38], [2.78, 6.15, 35.38], [3.83, 7.54, 34.6], [1.4, 5.28, 34.6], [4.58, 9.13, 34.26], [2.14, 8.25, 34.26], [1.32, 5.97, 32.89], [3.76, 6.85, 32.88], [2.07, 7.56, 32.54], [4.51, 9.82, 32.55], [3.12, 8.94, 31.77], [0.69, 8.41, 31.76], [1.74, 5.29, 30.96], [4.17, 7.56, 30.92], [2.5, 6.85, 30.54], [0.06, 5.98, 30.55], [4.11, 8.28, 29.28], [1.63, 9.1, 29.16], [4.79, 9.92, 29.0], [2.53, 7.49, 28.71], [1.06, 6.75, 27.84], [3.52, 6.06, 27.77], [4.59, 7.55, 26.86], [2.16, 5.22, 26.86], [0.7, 9.13, 26.38], [3.05, 8.36, 27.03], [2.68, 12.8, 43.69], [0.24, 0.01, 43.69], [3.51, 0.59, 43.27], [1.07, 12.22, 43.27], [4.54, 11.23, 42.67], [2.1, 10.7, 42.67], [3.15, 12.08, 41.87], [0.72, 9.86, 41.87], [3.88, 0.01, 41.46], [1.44, 12.81, 41.46], [0.65, 10.53, 40.13], [3.09, 11.41, 40.13], [1.4, 12.12, 39.77], [3.83, 0.7, 39.77], [2.45, 13.51, 38.99], [0.01, 12.99, 38.99], [1.06, 9.82, 38.22], [3.5, 12.12, 38.22], [1.8, 11.41, 37.87], [4.24, 10.53, 37.87], [3.43, 12.81, 36.5], [0.99, 0.01, 36.5], [4.17, 0.72, 36.16], [1.73, 12.1, 36.16], [0.35, 11.23, 35.38], [2.78, 10.71, 35.38], [3.83, 12.1, 34.6], [1.4, 9.84, 34.6], [4.58, 0.01, 34.26], [2.14, 12.81, 34.26], [1.32, 10.53, 32.89], [3.76, 11.41, 32.88], [2.07, 12.12, 32.54], [4.51, 0.7, 32.55], [3.11, 13.51, 31.82], [0.67, 12.99, 31.81], [1.74, 9.78, 30.95], [4.16, 12.12, 31.03], [2.47, 11.37, 30.63], [0.05, 10.52, 30.68], [4.09, 12.79, 29.41], [1.67, 0.01, 29.36], [4.8, 0.63, 28.92], [2.44, 12.1, 28.88], [0.99, 11.17, 28.02], [3.49, 10.71, 28.06], [4.48, 12.18, 27.09], [2.1, 9.78, 27.48], [0.38, 0.07, 27.21], [2.82, 12.85, 27.24], [2.68, 3.68, 43.69], [0.24, 4.57, 43.69], [3.51, 5.15, 43.27], [1.07, 3.1, 43.27], [4.54, 2.11, 42.67], [2.1, 1.58, 42.67], [3.15, 2.96, 41.87], [0.72, 0.74, 41.87], [3.88, 4.57, 41.46], [1.44, 3.69, 41.46], [0.65, 1.41, 40.13], [3.09, 2.29, 40.13], [1.4, 3.0, 39.77], [3.83, 5.26, 39.77], [2.45, 4.39, 38.99], [0.01, 3.87, 38.99], [1.06, 0.7, 38.22], [3.5, 3.0, 38.22], [1.8, 2.29, 37.87], [4.24, 1.41, 37.87], [3.43, 3.69, 36.5], [0.99, 4.57, 36.5], [4.17, 5.28, 36.16], [1.73, 2.98, 36.16], [0.35, 2.11, 35.38], [2.78, 1.59, 35.38], [3.83, 2.98, 34.6], [1.4, 0.72, 34.6], [4.58, 4.57, 34.26], [2.14, 3.69, 34.26], [1.32, 1.41, 32.89], [3.76, 2.29, 32.88], [2.07, 3.0, 32.54], [4.51, 5.26, 32.55], [3.12, 4.41, 31.77], [0.68, 3.88, 31.78], [1.72, 0.68, 31.03], [4.19, 3.03, 30.99], [2.49, 2.29, 30.72], [0.04, 1.43, 30.64], [4.07, 3.74, 29.21], [1.7, 4.57, 29.32], [0.11, 5.34, 28.74], [2.36, 2.97, 29.09], [1.08, 2.13, 28.17], [3.43, 1.67, 28.14], [4.56, 3.01, 27.55], [2.01, 0.64, 27.55], [0.63, 4.41, 27.12], [3.25, 3.55, 26.35]], "relaxed_positions_A": [[3.54, 5.48, 6.71], [3.81, 0.56, 8.68], [1.81, 3.47, 7.51], [4.76, 1.62, 7.97], [2.73, 4.82, 7.82], [2.3, 0.99, 8.52], [1.65, 5.86, 8.61], [1.31, 2.27, 8.39], [3.58, 4.31, 9.18], [1.1, 2.71, 9.95], [3.59, 4.7, 10.71], [4.15, 0.84, 10.62], [4.59, 5.97, 10.99], [0.17, 2.24, 11.14], [2.18, 5.14, 11.35], [4.02, 3.39, 11.57], [1.16, 6.33, 11.56], [1.11, 1.92, 12.4], [1.11, 6.65, 13.14], [1.13, 2.18, 14.0], [4.11, 5.11, 14.14], [2.09, 3.44, 14.32], [0.17, 6.4, 14.43], [4.53, 2.52, 14.55], [1.67, 0.85, 14.72], [3.57, 3.78, 14.87], [1.11, 6.16, 15.72], [3.54, 4.04, 16.46], [1.13, 6.42, 17.32], [1.67, 2.51, 17.47], [4.53, 0.84, 17.64], [2.61, 3.8, 17.75], [4.53, 6.76, 17.87], [1.67, 5.08, 18.04], [1.13, 1.18, 18.19], [3.54, 3.55, 19.04], [1.11, 1.44, 19.78], [3.56, 3.87, 20.62], [1.65, 6.84, 20.56], [4.52, 5.15, 20.85], [0.21, 1.26, 21.14], [2.1, 4.26, 21.2], [4.16, 2.57, 21.37], [1.11, 5.55, 21.36], [1.07, 1.06, 22.49], [1.05, 6.1, 22.86], [1.44, 1.41, 24.04], [4.45, 4.49, 24.18], [2.56, 2.6, 23.99], [0.56, 5.77, 24.35], [0.13, 2.02, 24.86], [4.43, 7.05, 24.89], [3.81, 3.16, 24.83], [1.85, 5.76, 25.25], [1.11, 12.32, 6.71], [1.37, 7.4, 8.68], [4.25, 10.31, 7.51], [2.32, 8.46, 7.97], [0.29, 11.66, 7.82], [4.74, 7.83, 8.52], [4.08, 12.7, 8.61], [3.75, 9.11, 8.39], [1.14, 11.15, 9.18], [3.54, 9.55, 9.95], [1.16, 11.54, 10.71], [1.71, 7.68, 10.62], [2.15, 12.81, 10.99], [2.61, 9.08, 11.14], [4.62, 11.98, 11.35], [1.58, 10.23, 11.57], [3.6, 13.17, 11.56], [3.54, 8.76, 12.4], [3.54, 13.49, 13.14], [3.57, 9.02, 14.0], [1.67, 11.96, 14.14], [4.53, 10.28, 14.32], [2.61, 13.24, 14.43], [2.09, 9.36, 14.55], [4.11, 7.69, 14.72], [1.13, 10.62, 14.87], [3.54, 13.0, 15.72], [1.11, 10.88, 16.46], [3.57, 13.26, 17.32], [4.11, 9.35, 17.47], [2.09, 7.68, 17.64], [0.17, 10.64, 17.75], [2.09, 13.6, 17.87], [4.11, 11.92, 18.04], [3.57, 8.02, 18.19], [1.11, 10.39, 19.04], [3.54, 8.28, 19.78], [1.18, 10.7, 20.62], [4.14, 13.65, 20.95], [2.18, 11.96, 20.75], [2.61, 8.05, 21.05], [4.62, 11.06, 21.24], [1.76, 9.39, 21.39], [3.56, 12.26, 21.53], [3.53, 7.65, 22.34], [3.2, 12.32, 23.07], [3.67, 8.19, 23.86], [1.82, 11.06, 24.99], [4.66, 9.46, 23.93], [2.86, 12.31, 24.66], [2.19, 8.56, 24.33], [2.08, 0.12, 24.81], [1.1, 9.63, 24.86], [4.23, 11.94, 25.37], [2.68, 8.25, 43.7], [0.24, 9.14, 43.7], [3.5, 9.72, 43.27], [1.07, 7.67, 43.27], [4.54, 6.68, 42.67], [2.1, 6.15, 42.68], [3.15, 7.53, 41.87], [0.72, 5.3, 41.87], [3.88, 9.14, 41.46], [1.44, 8.25, 41.46], [0.65, 5.98, 40.13], [3.09, 6.86, 40.13], [1.4, 7.57, 39.77], [3.83, 9.83, 39.77], [2.45, 8.96, 39.0], [0.01, 8.43, 39.0], [1.06, 5.26, 38.22], [3.5, 7.57, 38.22], [1.8, 6.86, 37.88], [4.24, 5.98, 37.88], [3.43, 8.26, 36.5], [0.99, 9.14, 36.5], [4.17, 9.85, 36.16], [1.73, 7.54, 36.16], [0.35, 6.68, 35.38], [2.78, 6.15, 35.38], [3.83, 7.54, 34.61], [1.4, 5.29, 34.61], [4.58, 9.14, 34.27], [2.14, 8.26, 34.27], [1.32, 5.98, 32.89], [3.76, 6.86, 32.89], [2.07, 7.57, 32.55], [4.51, 9.82, 32.55], [3.12, 8.95, 31.76], [0.69, 8.42, 31.75], [1.74, 5.3, 30.96], [4.17, 7.57, 30.92], [2.5, 6.86, 30.52], [0.06, 6.0, 30.54], [4.13, 8.29, 29.26], [1.64, 9.11, 29.16], [4.8, 9.93, 29.0], [2.52, 7.51, 28.73], [1.07, 6.74, 27.84], [3.53, 6.08, 27.78], [4.57, 7.56, 26.9], [2.12, 5.28, 26.9], [0.7, 9.13, 26.39], [3.03, 8.37, 27.02], [2.68, 12.81, 43.7], [0.24, 0.02, 43.7], [3.5, 0.6, 43.27], [1.07, 12.23, 43.27], [4.54, 11.24, 42.67], [2.1, 10.71, 42.68], [3.15, 12.09, 41.87], [0.72, 9.86, 41.87], [3.88, 0.02, 41.46], [1.44, 12.81, 41.46], [0.65, 10.54, 40.13], [3.09, 11.42, 40.13], [1.4, 12.13, 39.77], [3.83, 0.71, 39.77], [2.45, 13.52, 39.0], [0.01, 12.99, 39.0], [1.06, 9.82, 38.22], [3.5, 12.13, 38.22], [1.8, 11.42, 37.88], [4.24, 10.54, 37.88], [3.43, 12.82, 36.5], [0.99, 0.02, 36.5], [4.17, 0.73, 36.16], [1.73, 12.11, 36.16], [0.35, 11.24, 35.38], [2.78, 10.71, 35.38], [3.83, 12.1, 34.61], [1.4, 9.85, 34.61], [4.58, 0.02, 34.27], [2.14, 12.82, 34.27], [1.32, 10.54, 32.89], [3.76, 11.42, 32.89], [2.07, 12.13, 32.55], [4.51, 0.7, 32.55], [3.11, 13.52, 31.81], [0.68, 13.0, 31.8], [1.74, 9.79, 30.96], [4.16, 12.13, 31.03], [2.47, 11.38, 30.62], [0.05, 10.53, 30.68], [4.1, 12.79, 29.4], [1.68, 0.02, 29.36], [4.81, 0.64, 28.93], [2.45, 12.11, 28.88], [1.0, 11.18, 28.01], [3.51, 10.72, 28.05], [4.49, 12.19, 27.1], [2.11, 9.8, 27.47], [0.39, 0.09, 27.21], [2.82, 12.86, 27.22], [2.68, 3.69, 43.7], [0.24, 4.58, 43.7], [3.5, 5.16, 43.27], [1.07, 3.11, 43.27], [4.54, 2.12, 42.67], [2.1, 1.59, 42.68], [3.15, 2.97, 41.87], [0.72, 0.74, 41.87], [3.88, 4.58, 41.46], [1.44, 3.69, 41.46], [0.65, 1.42, 40.13], [3.09, 2.3, 40.13], [1.4, 3.01, 39.77], [3.83, 5.27, 39.77], [2.45, 4.4, 39.0], [0.01, 3.87, 39.0], [1.06, 0.7, 38.22], [3.5, 3.01, 38.22], [1.8, 2.3, 37.88], [4.24, 1.42, 37.88], [3.43, 3.7, 36.5], [0.99, 4.58, 36.5], [4.17, 5.29, 36.16], [1.73, 2.98, 36.16], [0.35, 2.12, 35.38], [2.78, 1.59, 35.38], [3.83, 2.98, 34.61], [1.4, 0.73, 34.61], [4.58, 4.58, 34.27], [2.14, 3.7, 34.27], [1.32, 1.42, 32.89], [3.76, 2.3, 32.89], [2.07, 3.01, 32.55], [4.51, 5.26, 32.55], [3.13, 4.42, 31.76], [0.69, 3.89, 31.77], [1.72, 0.69, 31.03], [4.19, 3.04, 31.0], [2.49, 2.3, 30.71], [0.04, 1.44, 30.64], [4.08, 3.75, 29.21], [1.7, 4.59, 29.31], [0.1, 5.33, 28.75], [2.37, 2.98, 29.08], [1.09, 2.14, 28.17], [3.44, 1.67, 28.15], [4.56, 3.01, 27.54], [2.02, 0.65, 27.56], [0.62, 4.42, 27.11], [3.26, 3.51, 26.34]], "largest_force_eV_per_A": 0.027}, "notes_on_the_results": {"warnings": ["Alone, the slab of SiO₂ has states deep in its gap, as a face that isn't fully reconstructed does. Its bare levels, the dipole and the work may therefore be far from a real surface's, and so may the line-up where the crystals hardly bond.", "Alone, the slab of SiO₂ has rearranged, moving an atom of O by 1.9 Å. Its bare levels are that slab's, and the work is measured against it.", "The method joins the film to the table's slab again only where under 0.5 J/m² of work is left, so this joined cell is the search's own, and may not be the lowest. A lower one would have a higher work, and could have another line-up and dipole.", "The comparison with measurements had each search's own bare slabs and joined cell, so it doesn't test a work that is found this way."]}, "run_times": ["structure search with the learned potential PET-MAD and D3 (258 atoms): 889 s on 16 vCPUs (AMD EPYC).", "r²SCAN+rVV10 potentials and edges of a bulk crystal in our DFT code, 2 runs (9 to 10 atoms): 8 s each on 16 vCPUs (AMD EPYC).", "HSE06 band edges of a bulk crystal in our DFT code, 2 runs (9 to 10 atoms): 16 to 20 s each on 16 vCPUs (AMD EPYC, Intel Xeon).", "r²SCAN+rVV10 relaxation of a slab in our DFT code, 3 runs (108 to 258 atoms): 156 to 969 s each on 16 vCPUs (AMD EPYC).", "r²SCAN+rVV10 single point of a slab in our DFT code, 3 runs (108 to 258 atoms): 37 to 166 s each on 16 vCPUs (AMD EPYC).", "r²SCAN+rVV10 single point of the table's slab in our DFT code (108 atoms): 42 s on 16 vCPUs (AMD EPYC).", "HSE06 band edges of SiO₂, at listed points and over the zone, in our DFT code (9 atoms): 8 s on 16 vCPUs (AMD EPYC).", "HSE06 band edges of Al₂O₃, at listed points and over the zone, in our DFT code (10 atoms): 9 s on 16 vCPUs (AMD EPYC)."]}